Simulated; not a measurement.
{"material": "P3₁21 GeO₂(10-11) on P3₂21 SiO₂(01-11)", "family": "junctions of semiconductors and insulators", "design": {"substrate": "SiO2", "film": "GeO2 P3_121", "fit": 1}, "method": "One abrupt interface between two stoichiometric slabs in vacuum, at 0 K, with the film strained to the substrate. Indices are on the axes of each space group's standard setting. Each crystal was relaxed beforehand in r²SCAN+rVV10 in VASP. The learned potential PET-MAD ranked its faces and endings, and with D3 chose the arrangement, and but for magnetic metals and some other magnets set the film's thinning and inner displacements and each slab's far face, which DFT holds as they are. r²SCAN+rVV10 in our DFT code (PAW, 480 eV, dipole correction) relaxed up to 6 Å on each side of the interface, and the same atoms of each slab alone, for up to three pairs of endings. The values are those of the pair with the highest work of separation less the cost of its two cuts, which is the potential's less what the bare slabs gain in DFT. That pair's bare substrate is then looked up in a table, made once beforehand, of the slabs that this library's calculations relaxed for the same cut of that face. The lowest in the same cell and on the same k-mesh is taken, unless one on another mesh, or in a smaller cell that tiles this one, is clearly lower. Any with more paired anions is passed over. The table's slab is run as it stands, in this cell and on this k-mesh, and here it's 1.14 J/m² lower than the search's own. So the work of separation, the substrate's bare levels and the dipole are that slab's. The bare film is the search's own, and may not be its lowest. The field that carries the joined cell's band edges to the interface is still fitted with the search's own slab. Band edges are those of the unstrained bulk crystals in HSE06, plus any spin–orbit shift, lined up by the atoms' potentials in each slab's middle, and followed to the interface along any field there. The spin–orbit shifts of GeO₂ are from r²SCAN in VASP.", "check_against_measurements": {"summary": "The valence offsets were compared with published measurements on 103 pairs, whatever face was measured, and the conduction offsets on 40, many of them derived from measured gaps. They were 0.91 and 0.93 eV off (root mean square). Half of the valence offsets were within 0.38 eV, but 19 missed by over 1 eV, and the worst by 3.9 eV. Sorted afterwards, those with a face that is said to be made neutral by a partly filled plane, or with a warning of a field, did no better than predicting no change, and those with a gap of over 6 eV were about 1.2 eV off. The work and the dipole are unchecked. About a fifth of the library was added after this comparison: most of its magnets, ordered alloys and semimetals, every crystal of over 24 atoms, and those with Pr, Nd or a noble gas.", "properties": {"valence offset": {"bar": "missed, with a mean error in a change of 0.92 eV, against a bar of 0.35 and 1.76 for predicting no change", "least_change_taken_as_resolved": "0.95 eV"}, "conduction offset": {"bar": "missed, with a mean error in a change of 0.70 eV, against a bar of 0.35 and 1.42 for predicting no change", "least_change_taken_as_resolved": "0.95 eV"}}}, "warnings": ["Nothing tests how far the two crystals would react in time, or whether this interface could be grown. Other faces, endings or oxygen contents can give very different values."], "caution": "Some of these results are doubtful; see the notes after them.", "substrate": {"formula": "SiO2", "space_group": "P3_221", "lattice_lengths_A": [4.874, 4.874, 5.383], "face": "(01-11)", "cells_in_the_ending": 1, "outer_planes_before_relaxing": "O, SiO at 0.9 Å, SiO₂ at 1.3 Å, SiO at 1.7 Å", "on_the_relaxed_bare_face": "each element's outermost atom lies at a depth of 0.0 Å for O and 0.9 Å for Si", "hse06_gap_eV": 7.86, "r2scan_rvv10_gap_without_spin_orbit_coupling_eV": 6.59, "spin_orbit_coupling_included": false, "bare_ionisation_energy_eV": 9.22, "bare_electron_affinity_eV": 1.36}, "film": {"formula": "GeO2", "space_group": "P3_121", "lattice_lengths_A": [4.927, 4.927, 5.651], "face": "(10-11)", "cells_in_the_ending": 1, "outer_planes_before_relaxing": "O, GeO at 0.9 Å, GeO₂ at 1.3 Å, GeO at 1.8 Å", "on_the_relaxed_bare_face": "each element's outermost atom lies at a depth of 0.0 Å for O and 1.1 Å for Ge", "note": "The lattice lengths are the unstrained crystal's, and the bare levels the strained film's.", "hse06_gap_eV": 5.43, "r2scan_rvv10_gap_without_spin_orbit_coupling_eV": 4.14, "spin_orbit_coupling_included": true, "bare_ionisation_energy_eV": 9.53, "bare_electron_affinity_eV": 4.1}, "fit": "1 cell of GeO₂(10-11) on 1 of SiO₂(01-11), with [1-210] along [2-1-10], in 33.3 Å² and 108 atoms; the film is strained by −1.1% and −3.4% in the plane and +1.5% along its normal", "values": {"valence_offset_eV": -0.12, "conduction_offset_eV": -2.55, "work_of_separation_J_per_m2": 2.2, "shortest_distance_across_A": 1.62, "interface_dipole_eV": 0.19, "alignment": "between types I and II, as the two valence edges are nearly level"}, "standard_errors": {"valence_offset_eV": 0.08, "conduction_offset_eV": 0.08, "interface_dipole_eV": 0.08}, "definitions": {"valence_offset_eV": "The film's valence edge less the substrate's.", "conduction_offset_eV": "The film's conduction edge less the substrate's.", "work_of_separation_J_per_m2": "The energy to part the interface into two relaxed slabs, with the film still strained.", "shortest_distance_across_A": "The shortest distance between an atom of the substrate and one of the film.", "interface_dipole_eV": "How far joining raises the film's levels against the substrate's, from where a common vacuum level puts them.", "standard_errors": "Rough allowances for tied endings, a field in a slab, charge in r²SCAN's bands or a semimetal's gap on the k-mesh. They aren't statistical, and leave out the method's own error."}, "search": ["the learned potential PET-MAD, with D3's dispersion, relaxed 32 placings, and has a work of separation of 3.17 J/m² for this one, against its own bare slabs", "SiO₂ ends, before relaxing and in one cell of its face, in O, SiO at 0.9 Å, SiO₂ at 1.3 Å, SiO at 1.7 Å", "GeO₂ ends, before relaxing and in one cell of its face, in O, GeO at 0.9 Å, GeO₂ at 1.3 Å, GeO at 1.8 Å", "GeO₂ is chiral, and the search may have laid it in either hand"], "other_endings": [], "bonding": "shortest distance across 1.62 Å (O–Si, the film's atom first); contacts within 1.17 times their covalent radii and 0.7 Å of both atoms' shortest: O–Si 3.0 per nm² at 1.62 Å, Ge–O 3.0 per nm² at 1.74 Å", "structure": {"cell_A": [[4.874, 0.0, 0.0], [2.437, 6.84, 0.0], [0.0, 0.0, 53.76]], "symbols": "O Si O O Si O O Si O O Si O O Si O O Si O O Si O O Si O O Si O O Si O O Si O O Si O O Si O O Si O O Si O O Si O O Si O O Si O O O Ge O Ge O Ge O O O O Ge O Ge O Ge O O O O Ge O Ge O Ge O O O O Ge O Ge O Ge O O O O Ge O Ge O Ge O O O O Ge O Ge O Ge O O", "substrate_atoms": 54, "positions_from_the_learned_potential_A": [[3.54, 5.48, 7.06], [3.81, 0.56, 9.03], [1.81, 3.47, 7.86], [4.76, 1.62, 8.33], [2.73, 4.82, 8.18], [2.3, 0.99, 8.88], [6.52, 5.86, 8.97], [1.31, 2.27, 8.75], [3.58, 4.31, 9.54], [1.1, 2.71, 10.31], [3.59, 4.7, 11.07], [4.15, 0.84, 10.98], [4.59, 5.97, 11.35], [5.05, 2.24, 11.5], [2.18, 5.14, 11.7], [4.02, 3.39, 11.93], [6.03, 6.33, 11.92], [1.11, 1.92, 12.76], [5.98, 6.65, 13.5], [1.13, 2.18, 14.35], [4.11, 5.11, 14.5], [2.09, 3.44, 14.67], [5.05, 6.4, 14.79], [4.53, 2.52, 14.9], [1.67, 0.85, 15.08], [3.57, 3.78, 15.22], [5.98, 6.16, 16.08], [3.54, 4.04, 16.82], [6.01, 6.42, 17.67], [1.67, 2.51, 17.82], [4.53, 0.84, 17.99], [2.61, 3.8, 18.11], [4.53, 6.76, 18.22], [6.55, 5.08, 18.4], [1.13, 1.18, 18.54], [3.54, 3.55, 19.4], [1.11, 1.44, 20.14], [3.57, 3.82, 21.0], [6.55, 6.75, 21.15], [4.53, 5.08, 21.31], [5.05, 1.2, 21.44], [2.09, 4.15, 21.54], [4.11, 2.48, 21.71], [6.01, 5.41, 21.87], [1.11, 0.96, 22.73], [5.98, 5.67, 23.46], [1.12, 1.2, 24.33], [4.09, 4.12, 24.4], [2.08, 2.45, 24.67], [5.02, 5.4, 24.73], [4.52, 1.53, 24.87], [4.09, 6.69, 25.03], [3.57, 2.81, 25.18], [5.95, 5.12, 26.03], [1.61, 3.45, 46.7], [4.38, 5.42, 46.02], [3.78, 1.5, 44.58], [4.58, 0.23, 45.42], [5.48, 4.1, 45.57], [2.11, 1.31, 44.85], [3.75, 6.58, 44.96], [4.35, 3.09, 44.52], [6.21, 4.77, 44.03], [3.77, 6.15, 43.24], [4.05, 1.11, 42.64], [5.79, 4.11, 42.49], [1.72, 2.57, 42.13], [2.65, 6.54, 42.0], [4.19, 3.9, 41.81], [3.35, 2.42, 41.54], [6.42, 5.35, 41.42], [1.16, 0.17, 40.61], [3.59, 1.93, 39.9], [1.53, 3.57, 39.09], [3.31, 6.57, 38.94], [4.09, 5.04, 38.59], [2.57, 2.29, 38.53], [6.52, 6.37, 38.47], [5.75, 4.85, 38.11], [1.54, 1.0, 37.96], [3.59, 2.65, 37.16], [6.03, 4.41, 36.44], [3.97, 6.05, 35.63], [3.31, 2.21, 35.49], [4.09, 0.68, 35.14], [5.01, 4.77, 35.07], [1.65, 2.02, 35.01], [0.87, 0.49, 34.66], [3.98, 3.48, 34.51], [6.03, 5.13, 33.7], [1.16, 0.06, 32.99], [3.98, 1.7, 32.16], [5.75, 4.68, 32.04], [1.65, 3.15, 31.66], [5.01, 0.4, 31.62], [4.09, 4.5, 31.56], [3.31, 2.97, 31.19], [6.42, 5.95, 31.06], [1.16, 0.76, 30.25], [3.59, 2.52, 29.52], [1.54, 4.14, 28.64], [0.88, 0.3, 28.58], [4.08, 5.61, 28.2], [2.59, 2.84, 28.13], [4.08, 0.12, 28.12], [5.74, 5.45, 27.72], [1.56, 1.54, 27.59], [3.61, 3.17, 26.77]], "relaxed_positions_A": [[3.54, 5.48, 7.06], [3.81, 0.56, 9.03], [1.81, 3.47, 7.86], [4.76, 1.62, 8.33], [2.73, 4.82, 8.18], [2.3, 0.99, 8.88], [6.52, 5.86, 8.97], [1.31, 2.27, 8.75], [3.58, 4.31, 9.54], [1.1, 2.71, 10.31], [3.59, 4.7, 11.07], [4.15, 0.84, 10.98], [4.59, 5.97, 11.35], [5.05, 2.24, 11.5], [2.18, 5.14, 11.7], [4.02, 3.39, 11.93], [6.03, 6.33, 11.92], [1.11, 1.92, 12.76], [5.98, 6.65, 13.5], [1.13, 2.18, 14.35], [4.11, 5.11, 14.5], [2.09, 3.44, 14.67], [5.05, 6.4, 14.79], [4.53, 2.52, 14.9], [1.67, 0.85, 15.08], [3.57, 3.78, 15.22], [5.98, 6.16, 16.08], [3.54, 4.04, 16.82], [6.01, 6.42, 17.67], [1.67, 2.51, 17.82], [4.53, 0.84, 17.99], [2.61, 3.8, 18.11], [4.53, 6.76, 18.22], [6.55, 5.08, 18.4], [1.13, 1.18, 18.54], [3.54, 3.55, 19.4], [1.11, 1.44, 20.14], [3.57, 3.82, 21.0], [6.55, 6.74, 21.14], [4.53, 5.08, 21.31], [5.05, 1.19, 21.44], [2.09, 4.15, 21.54], [4.11, 2.48, 21.72], [6.01, 5.41, 21.87], [1.11, 0.96, 22.73], [5.98, 5.67, 23.46], [1.12, 1.2, 24.33], [4.1, 4.12, 24.39], [2.08, 2.45, 24.67], [5.03, 5.4, 24.73], [4.52, 1.53, 24.88], [4.09, 6.68, 25.03], [3.57, 2.81, 25.18], [5.95, 5.11, 26.03], [1.61, 3.46, 46.67], [4.38, 5.43, 46.0], [3.78, 1.5, 44.56], [4.58, 0.23, 45.4], [5.49, 4.11, 45.55], [2.11, 1.32, 44.83], [3.76, 6.59, 44.94], [4.35, 3.1, 44.5], [6.21, 4.77, 44.01], [3.78, 6.15, 43.22], [4.05, 1.12, 42.61], [5.79, 4.12, 42.47], [1.73, 2.58, 42.11], [2.66, 6.55, 41.98], [4.2, 3.9, 41.79], [3.35, 2.42, 41.52], [6.42, 5.36, 41.4], [1.16, 0.17, 40.59], [3.6, 1.94, 39.88], [1.54, 3.58, 39.07], [3.32, 6.57, 38.92], [4.09, 5.05, 38.57], [2.58, 2.29, 38.51], [6.53, 6.38, 38.45], [5.75, 4.85, 38.09], [1.55, 1.0, 37.94], [3.6, 2.66, 37.14], [6.04, 4.42, 36.42], [3.97, 6.06, 35.61], [3.32, 2.22, 35.47], [4.09, 0.69, 35.11], [5.02, 4.78, 35.05], [1.65, 2.03, 34.99], [0.88, 0.5, 34.64], [3.98, 3.49, 34.49], [6.03, 5.14, 33.68], [1.16, 0.07, 32.96], [3.97, 1.7, 32.15], [5.75, 4.68, 32.02], [1.64, 3.15, 31.65], [5.01, 0.41, 31.6], [4.08, 4.5, 31.54], [3.31, 2.97, 31.18], [6.42, 5.95, 31.04], [1.16, 0.76, 30.23], [3.59, 2.52, 29.51], [1.54, 4.14, 28.64], [0.87, 0.3, 28.57], [4.07, 5.61, 28.2], [2.59, 2.84, 28.12], [4.08, 0.12, 28.11], [5.74, 5.44, 27.72], [1.55, 1.55, 27.58], [3.61, 3.17, 26.76]], "largest_force_eV_per_A": 0.016}, "notes_on_the_results": {"warnings": ["The slab of SiO₂ carries a field, by which its levels are put 0.46 eV higher at the interface than in its middle. The values are less sure for that.", "Alone, the slab of SiO₂ has states deep in its gap, as a face that isn't fully reconstructed does. Its bare levels, the dipole and the work may therefore be far from a real surface's, and so may the line-up where the crystals hardly bond.", "The slab of GeO₂ carries a field, by which its levels are put 0.20 eV lower at the interface than in its middle. The values are less sure for that.", "Alone, the slab of GeO₂ has states deep in its gap, as a face that isn't fully reconstructed does. Its bare levels, the dipole and the work may therefore be far from a real surface's, and so may the line-up where the crystals hardly bond.", "Alone, the slab of SiO₂ has rearranged, moving an atom of O by 1.9 Å. Its bare levels are that slab's, and the work is measured against it.", "Alone, the slab of GeO₂ has rearranged, moving an atom of O by 2.1 Å. Its bare levels are that slab's, and the work is measured against it.", "The method joins the film to the table's slab again only where under 0.5 J/m² of work is left, so this joined cell is the search's own, and may not be the lowest. A lower one would have a higher work, and could have another line-up and dipole.", "The comparison with measurements had each search's own bare slabs and joined cell, so it doesn't test a work that is found this way."]}, "run_times": ["structure search with the learned potential PET-MAD and D3 (108 atoms): 258 s on 16 vCPUs (AMD EPYC).", "r²SCAN+rVV10 potentials and edges of a bulk crystal in our DFT code, 2 runs (9 atoms): 4 to 8 s each on 16 vCPUs (AMD EPYC).", "HSE06 band edges of a bulk crystal in our DFT code, 2 runs (9 atoms): 9 to 16 s each on 16 vCPUs (AMD EPYC).", "r²SCAN+rVV10 relaxation of a slab in our DFT code, 3 runs (54 to 108 atoms): 48 to 144 s each on 16 vCPUs (AMD EPYC, Intel Xeon).", "r²SCAN+rVV10 single point of a slab in our DFT code, 3 runs (54 to 108 atoms): 24 to 87 s each on 16 vCPUs (AMD EPYC).", "r²SCAN+rVV10 single point of the table's slab in our DFT code (54 atoms): 44 s on 16 vCPUs (Intel Xeon).", "HSE06 band edges of SiO₂, at listed points and over the zone, in our DFT code (9 atoms): 8 s on 16 vCPUs (AMD EPYC).", "HSE06 band edges of GeO₂, at listed points and over the zone, in our DFT code (9 atoms): 12 s on 16 vCPUs (Intel Xeon)."]}